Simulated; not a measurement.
{"title": "Diffusion of Mo through Ti₂AlN, as an interstitial", "series": ["Guests in Ti₂AlN, between the sites", "Mo in conducting nitrides, between the sites"], "method": "Plane-wave PAW DFT in our DFT code, in a neutral periodic cell of the ideal crystal, of fixed size, at 0 K, with no zero-point energy or spin–orbit coupling. The learned potential PET-OMat-S 1.0 proposed starting structures, and gives none of the values. r²SCAN relaxed them with quicker settings: a 2×2×2 k-mesh, a smearing of 0.2 eV, coarser grids, larger cores for a host's late metals, and plane waves that fade out around 390 eV. r²SCAN's energies are single points at those structures, on a 6×6×5 mesh (interpolated from a coarser one) with that cutoff at 510 eV and a search for lower electronic and magnetic states, and are extrapolated from a smearing of 0.1 eV to none. PBEsol, RPBE and optB86b-vdW gave single points on the coarse mesh, with spin only where r²SCAN has moments and with those structures stretched to each one's own lattice, and take r²SCAN's correction for the mesh. HSE06 did likewise at r²SCAN's lattice, for r²SCAN's lowest form and highest saddle alone, though a hybrid on so coarse a mesh is unreliable in a conductor.", "search": "The potential found 24 forms and tried 86 paths between them. r²SCAN then made 23 relaxations, screened the saddles that could matter by single points, and made 14 climbing-image elastic bands, from bent starts. No saddle's vibrations were calculated. The search lets the guest push out a host atom that stays near, but adds no other defect to the ideal crystal. This is diffusion through the perfect lattice, while in a real film grain boundaries are often much faster.", "definitions": "The migration barrier is the highest saddle of the lowest path found on which the guest can travel without end, over the defect's lowest form. The highest saddle over the guest's own element is the solution energy plus the barrier. The guest comes from body-centred cubic Mo. A relaxation volume is by how much the defect would swell the crystal at a fixed shape (which the bulk modulus also assumes), and directions are on the conventional cell's three axes.", "known_errors": "Interstitials' barriers in compounds haven't been checked against measurements. In tests, a final mesh 1.6 times as dense moved 9 barriers by 0.01 eV on average (0.4% of their size, and 0.03 eV at most), and 21 vacancies' formation energies by 0.03 eV on average (1.4% of their size, and 0.13 eV at most). Cells of twice the size moved 14 barriers by 0.09 eV on average (3.0% of their size, and 0.39 eV at most), and 12 vacancies' formation energies by 0.07 eV on average (2.3% of their size, and 0.29 eV at most). VASP in our DFT code's place moved 7 barriers by 0.01 eV on average (0.3% of their size, and 0.02 eV at most), and 4 vacancies' formation energies by 0.01 eV on average (0.3% of their size, and 0.02 eV at most). The search can miss a lower path or form. Of 53 routes that a test searched again, twice as hard and with other potentials, 4 ended with a saddle or a resting form over 0.1 eV lower, and 2 with one that much higher, by up to 23% of the barrier. ", "host": {"name": "Ti₂AlN", "structure": "layered MAX phase", "space_group": "P6_3/mmc (194)", "r²SCAN lattice constants, Å": [2.977, 2.977, 13.621], "r²SCAN bulk modulus, GPa": 167, "supercell": "128 sites, at least 11.91 Å from their images", "formation energy, eV per atom": {"r²SCAN": -1.3, "PBEsol": -1.29, "RPBE": -1.07, "optB86b-vdW": -1.28}, "r²SCAN mean Bader charges, e": {"Ti": 1.36, "Al": -0.84, "N": -1.88}}, "values": {"migration barrier, eV": {"r²SCAN": 0.39, "PBEsol": 0.36, "RPBE": 0.37, "optB86b-vdW": 0.34, "HSE06": 0.51}, "solution energy, eV": {"r²SCAN": 3.18, "PBEsol": 3.45, "RPBE": 3.21, "optB86b-vdW": 3.29}, "highest saddle over the guest's own element, eV": {"r²SCAN": 3.57, "PBEsol": 3.81, "RPBE": 3.58, "optB86b-vdW": 3.64}, "directions": "That barrier is for travel within the (0 0 1) plane or any equivalent. No way in all three dimensions was established.", "agreement": "r²SCAN, PBEsol, RPBE and optB86b-vdW put the migration barrier from 0.34 to 0.39 eV, a spread of 13% of r²SCAN's value."}, "rates": {"about": "Each is log₁₀ of a rate in s⁻¹, as ν exp(−E/kT) with that functional's energy. ν is 2.5 THz, the frequency in a sine-shaped well of the limiting hop's r²SCAN height, length and mass. That leaves out the entropy and the number of equivalent hops, which can add two or more decades, and an error of 0.1 eV is 0.75 decades at 400 °C.", "one interstitial's passages over the highest saddle": {"100 °C": {"r²SCAN": 7.2, "PBEsol": 7.5, "RPBE": 7.4, "optB86b-vdW": 7.8}, "400 °C": {"r²SCAN": 9.5, "PBEsol": 9.7, "RPBE": 9.7, "optB86b-vdW": 9.8}, "800 °C": {"r²SCAN": 10.6, "PBEsol": 10.7, "RPBE": 10.7, "optB86b-vdW": 10.8}}}, "the lowest form, in r²SCAN": {"form": "The guest is on a site of Al, 0.06 Å from its centre. Empty or shared site: Al (5.9 Å from the guest). An atom of Al (4.7 Å from the guest) lies off the sites, 2.32 Å from an atom of Al. An atom of Al (5.0 Å from the guest) lies off the sites, 2.34 Å from an atom of Al.", "guest's nearest atoms' distances, Å": {"Al": [2.58, 2.6, 2.88, 2.89, 2.98, 3.05], "Ti": [2.78, 2.78, 2.86, 2.86, 2.9, 2.9]}, "guest's moment, μB": 0.0, "relaxation volume, Å³": 13.5, "atoms around the guest (x y z from it, Å)": "Al -1.61 2.01 0.00; Al 1.16 -2.33 0.00; Ti 1.40 0.84 -2.24; Ti 1.40 0.84 2.25; Ti -0.09 -1.69 -2.30; Ti -0.09 -1.69 2.30; Al 1.46 2.48 0.00; Al 2.89 0.04 0.00; Ti -1.54 0.81 -2.31; Ti -1.54 0.81 2.32; Al -1.56 -2.54 0.00; Al -3.04 -0.13 0.00"}, "the highest saddle, in r²SCAN": {"on a hop in which": "an atom of Al moves 1.35 Å, an atom of Al moves 1.35 Å and the guest moves 1.23 Å", "guest's nearest atoms' distances, Å": {"Al": [2.42, 2.42, 2.64, 2.68], "Ti": [2.51, 2.51, 3.12, 3.12, 3.13, 3.13]}, "guest's moment, μB": 0.0, "relaxation volume, Å³": 14.1, "atoms around the guest (x y z from it, Å)": "Al -2.39 -0.37 0.00; Al 2.40 -0.36 0.00; Ti 0.01 1.00 2.30; Ti 0.01 1.00 -2.30; Al 0.02 -2.64 0.00; Al 0.01 2.68 0.00; Ti -1.46 -1.62 2.23; Ti -1.46 -1.62 -2.23; Ti 1.48 -1.62 2.23; Ti 1.48 -1.62 -2.23"}, "path": {"about": "Energies here are r²SCAN's with the quicker settings, over form A, which is the lowest with the final ones. These hops can be repeated without end, and each round advances the guest by 2.58 Å along [1 -1 0] on average.", "forms": {"A": {"energy, eV": 0.0, "form": "The guest is on a site of Al, 0.06 Å from its centre. Empty or shared site: Al (5.9 Å from the guest). An atom of Al (4.7 Å from the guest) lies off the sites, 2.32 Å from an atom of Al. An atom of Al (5.0 Å from the guest) lies off the sites, 2.34 Å from an atom of Al."}, "B": {"energy, eV": 0.11, "form": "The guest lies off the sites, 0.9 Å from the nearest. Empty or shared site: Al (0.9 Å from the guest). An atom of Al (2.3 Å from the guest) lies off the sites, 2.31 Å from an atom of Al."}, "C": {"energy, eV": 0.32, "form": "The guest is on a site of Al, 0.16 Å from its centre. An atom of Al (3.6 Å from the guest) lies off the sites, 2.3 Å from an atom of Al."}}, "hops": [{"from": "B", "to": "C", "in which": "an atom of Al moves 1.39 Å and an atom of Al moves 1.33 Å", "top, eV": 0.33}, {"from": "C", "to": "A", "in which": "an atom of Al moves 1.85 Å and an atom of Al moves 1.47 Å", "top, eV": 0.42}, {"from": "A", "to": "A", "in which": "an atom of Al moves 1.45 Å and an atom of Al moves 1.45 Å", "top, eV": 0.13}, {"from": "A", "to": "C", "in which": "an atom of Al moves 1.85 Å and an atom of Al moves 1.47 Å", "top, eV": 0.42}, {"from": "C", "to": "B", "in which": "an atom of Al moves 1.39 Å and an atom of Al moves 1.33 Å", "top, eV": 0.33}, {"from": "B", "to": "B", "in which": "an atom of Al moves 1.35 Å, an atom of Al moves 1.35 Å and the guest moves 1.23 Å", "top, eV": 0.44}]}, "run_times": ["r²SCAN relaxation of the perfect supercell, in our DFT code (128 atoms): 70 s on 16 vCPUs (AMD EPYC).", "r²SCAN single points at the full cutoff, on the fine mesh with a search for lower electronic states, and on the coarse mesh, in our DFT code, 5 runs (128 to 129 atoms): 373 to 1,131 s each on 32 vCPUs (AMD EPYC, Intel Xeon).", "single points in PBEsol, RPBE, optB86b-vdW, in our DFT code, 2 runs (128 to 129 atoms): 147 to 1,421 s each on 8 vCPUs (AMD EPYC, Intel Xeon).", "relaxations of a reference crystal or molecule in each functional, in our DFT code, 10 runs (1 to 8 atoms): 6 to 39 s each on 8 vCPUs (AMD EPYC, Intel Xeon).", "a search for forms and paths with the learned potential PET-OMat-S 1.0, which only proposes structures, 2 runs (129 atoms): 3,300 to 3,776 s each on 8 vCPUs (AMD EPYC).", "a stretch of the search for the lowest path, which is many r²SCAN relaxations and elastic bands, in our DFT code, 9 runs (129 atoms): 4 to 13,254 s each on 16 vCPUs (AMD EPYC, Intel Xeon).", "single points in HSE06, in our DFT code (129 atoms): 68 s on one H100."]}